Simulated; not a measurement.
{"series": "Paramagnetic N as an interstitial, at the charge +1, with S = 1", "what_changes": "the host or the site, and with them perhaps the atom that holds the spin", "about": "These values are gathered from the members' own records, and the series may have further members that aren't given here. A pair of members is compared in the methods that have both. The methods disagree on it if two put it in opposite orders, each by more than any stated margin, and it's otherwise too close to tell if one is within that margin. Signs are counted likewise. A percentage is null where the mean size is within the margin. Agreement between methods doesn't show that they're right.", "quantities": [{"quantity": "the isotropic hyperfine coupling of ¹⁴N, in MHz", "methods_and_checks": ["These are calculated by DFT in VASP, in HSE06, a dielectric-dependent PBE0, r²SCAN and PBEsol, all at HSE06's static structure, with no spin–orbit coupling. Even in the hybrids, a small isotropic part can be off by tens of per cent or more for that reason, as each record's tests on radicals show. Each cell has one k-point. For the same spin density a coupling goes as 1/S. Against measured couplings, HSE06's median error in size was 7% for nuclei other than transition-metal guests' own, which passed our check, and 39% for those, which missed it: d³ and d⁵ ions were too small, and the d⁷ and d⁸ ions of Co, Ni and Cu too large."], "members": [{"member": "N_i(+1) in bixbyite In₂O₃", "HSE06": 17.4, "DD-PBE0": 16.6, "r²SCAN": 31.8}, {"member": "N_i(+1) in crystalline InGaZnO₄, with Ga and Zn ordered in rows", "note": "never the lowest charge", "HSE06": 21.0, "DD-PBE0": 20.6, "r²SCAN": 36.6}, {"member": "N_i(+1) in wurtzite ZnO", "HSE06": 18.7, "DD-PBE0": 17.8, "r²SCAN": 35.1}, {"member": "N_i(+1) in α-Al₂O₃", "note": "another state is close; perhaps not the lowest state", "HSE06": 19.6, "DD-PBE0": 21.4, "r²SCAN": 34.0}, {"member": "N_i(+1) in β-Ga₂O₃", "HSE06": 16.3, "DD-PBE0": 16.4, "r²SCAN": 30.5}]}, {"quantity": "the net spin in the space that is nearer to the guest than to any other atom, in electrons", "methods_and_checks": ["These are calculated by DFT in VASP, in HSE06, a dielectric-dependent PBE0, r²SCAN and PBEsol, all at HSE06's static structure, with no spin–orbit coupling. Even in the hybrids, a small isotropic part can be off by tens of per cent or more for that reason, as each record's tests on radicals show. Each cell has one k-point. For the same spin density a coupling goes as 1/S. Against measured couplings, HSE06's median error in size was 7% for nuclei other than transition-metal guests' own, which passed our check, and 39% for those, which missed it: d³ and d⁵ ions were too small, and the d⁷ and d⁸ ions of Co, Ni and Cu too large."], "members": [{"member": "N_i(+1) in bixbyite In₂O₃", "HSE06": 1.13, "DD-PBE0": 1.125, "r²SCAN": 1.101, "PBEsol": 1.025}, {"member": "N_i(+1) in crystalline InGaZnO₄, with Ga and Zn ordered in rows", "note": "never the lowest charge", "HSE06": 1.195, "DD-PBE0": 1.195, "r²SCAN": 1.169, "PBEsol": 1.091}, {"member": "N_i(+1) in wurtzite ZnO", "HSE06": 1.159, "DD-PBE0": 1.153, "r²SCAN": 1.121, "PBEsol": 1.05}, {"member": "N_i(+1) in α-Al₂O₃", "note": "another state is close; perhaps not the lowest state", "HSE06": 1.142, "DD-PBE0": 1.163, "r²SCAN": 1.114, "PBEsol": 1.05}, {"member": "N_i(+1) in β-Ga₂O₃", "HSE06": 1.072, "DD-PBE0": 1.076, "r²SCAN": 1.05, "PBEsol": 0.987}], "agreement": {"margin": 0.02, "all methods": {"on_each_member's_sign": {"agree": 5, "disagree": 0}, "on_each_pair's_order": {"agree": 7, "disagree": 0, "too_close_to_tell": 3}}, "DD-PBE0 against HSE06": {"on_each_member's_sign": {"agree": 5, "disagree": 0}, "on_each_pair's_order": {"agree": 8, "disagree": 0, "too_close_to_tell": 2}, "mean_difference": 0.0028, "mean_absolute_difference_as_percent_of_the_mean_size": 0.6, "mean_absolute_difference_in_changes_between_members_as_percent_of_their_mean_size": 22.9}, "r²SCAN against HSE06": {"on_each_member's_sign": {"agree": 5, "disagree": 0}, "on_each_pair's_order": {"agree": 7, "disagree": 0, "too_close_to_tell": 3}, "mean_difference": -0.0286, "mean_absolute_difference_as_percent_of_the_mean_size": 2.5, "mean_absolute_difference_in_changes_between_members_as_percent_of_their_mean_size": 12.7}, "PBEsol against HSE06": {"on_each_member's_sign": {"agree": 5, "disagree": 0}, "on_each_pair's_order": {"agree": 8, "disagree": 0, "too_close_to_tell": 2}, "mean_difference": -0.099, "mean_absolute_difference_as_percent_of_the_mean_size": 8.7, "mean_absolute_difference_in_changes_between_members_as_percent_of_their_mean_size": 22.2}}}]}